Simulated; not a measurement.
{"series": "Wet etching by water, helped by acetic acid, with 3 further water molecules: Si(OH)–NHSiH₃, with OH or NHSiH₃ on the centre", "what_changes": "the number of NHSiH₃ groups on the centre", "about": "These values are gathered from the members' own records, and the series may have further members that aren't given here. A pair of members is compared in the methods that have both. The methods disagree on it if two put it in opposite orders, each by more than any stated margin, and it's otherwise too close to tell if one is within that margin. Signs are counted likewise. A percentage is null where the mean size is within the margin. Agreement between methods doesn't show that they're right.", "quantities": [{"quantity": "the free-energy barrier at 25 °C, in kJ/mol, as the largest rise from the separate reactants, their complex or an intermediate", "methods_and_checks": ["Each cluster is a free molecule, whose name gives the bond that breaks after a dash, or as atoms 1 and 2 of its SMILES, and one step's rate isn't a film's etch rate. The functionals' values are def2-TZVPD single points by PySCF 2.15.1, in SMD water unless another continuum is named, on B3LYP-D4's structures, which a learned potential proposed, and with B3LYP-D4's vibrations. Any CCSD(T) is Psi4 1.11's DLPNO, with MP2's correction to the basis limit and ωB97M-V's solvation. The separate reactants are the cluster alone, and the etchant with its waters, each at 1 mol/L but for water, which is pure. Every method's barrier is along the path whose top is the lowest found by ωB97M-V, though it may start from a minimum beside that path, and every method's highest free energy is on that same path, which needn't be the lowest by the other methods. These calculations missed their check against measurements. ωB97M-V's barriers are 13 kJ/mol (17%) off on average for molecules in water, and order 49 of 53 clearly different pairs rightly, but its differences are about as far off as the measured ones are large. Against films' etch rates it's 27 kJ/mol (30%) off for Si, Ge and their compounds, and 44 (54%) too low for metals' oxides. It orders only 24 of 35 clear pairs of films rightly, and wrongly makes nitride faster than silica in dilute HF, and Ge slower than Si in H₂O₂.", "Water's own path also runs in such a bath, so a barrier above water's doesn't mean that this etchant slows the step."], "members": [{"member": "Si(OH)₃–NHSiH₃", "note": "Associative.", "ωB97M-V": 53.1, "PBE0-D3(BJ)": 51.7, "r²SCAN-D4": 45.0, "LC-ωPBE-D3(BJ)": 56.0, "ωB97M-V in C-PCM": 53.8}, {"member": "Si(NHSiH₃)₂(OH)–NHSiH₃", "note": "Associative.", "ωB97M-V": 66.3, "PBE0-D3(BJ)": 67.2, "r²SCAN-D4": 60.6, "LC-ωPBE-D3(BJ)": 68.0, "ωB97M-V in C-PCM": 72.2}], "agreement": {"margin": 4.0, "all methods": {"on_each_member's_sign": {"agree": 2, "disagree": 0}, "on_each_pair's_order": {"agree": 1, "disagree": 0}}, "PBE0-D3(BJ) against ωB97M-V": {"on_each_member's_sign": {"agree": 2, "disagree": 0}, "on_each_pair's_order": {"agree": 1, "disagree": 0}, "mean_difference": -0.25, "mean_absolute_difference_as_percent_of_the_mean_size": 1.9, "mean_absolute_difference_in_changes_between_members_as_percent_of_their_mean_size": 17.4}, "r²SCAN-D4 against ωB97M-V": {"on_each_member's_sign": {"agree": 2, "disagree": 0}, "on_each_pair's_order": {"agree": 1, "disagree": 0}, "mean_difference": -6.9, "mean_absolute_difference_as_percent_of_the_mean_size": 11.6, "mean_absolute_difference_in_changes_between_members_as_percent_of_their_mean_size": 18.2}, "LC-ωPBE-D3(BJ) against ωB97M-V": {"on_each_member's_sign": {"agree": 2, "disagree": 0}, "on_each_pair's_order": {"agree": 1, "disagree": 0}, "mean_difference": 2.3, "mean_absolute_difference_as_percent_of_the_mean_size": 3.9, "mean_absolute_difference_in_changes_between_members_as_percent_of_their_mean_size": 9.1}, "ωB97M-V in C-PCM against ωB97M-V": {"on_each_member's_sign": {"agree": 2, "disagree": 0}, "on_each_pair's_order": {"agree": 1, "disagree": 0}, "mean_difference": 3.3, "mean_absolute_difference_as_percent_of_the_mean_size": 5.5, "mean_absolute_difference_in_changes_between_members_as_percent_of_their_mean_size": 39.4}}}, {"quantity": "the path's highest free energy above the separate reactants at 25 °C, in kJ/mol", "methods_and_checks": ["Each cluster is a free molecule, whose name gives the bond that breaks after a dash, or as atoms 1 and 2 of its SMILES, and one step's rate isn't a film's etch rate. The functionals' values are def2-TZVPD single points by PySCF 2.15.1, in SMD water unless another continuum is named, on B3LYP-D4's structures, which a learned potential proposed, and with B3LYP-D4's vibrations. Any CCSD(T) is Psi4 1.11's DLPNO, with MP2's correction to the basis limit and ωB97M-V's solvation. The separate reactants are the cluster alone, and the etchant with its waters, each at 1 mol/L but for water, which is pure. Every method's barrier is along the path whose top is the lowest found by ωB97M-V, though it may start from a minimum beside that path, and every method's highest free energy is on that same path, which needn't be the lowest by the other methods. These calculations missed their check against measurements. ωB97M-V's barriers are 13 kJ/mol (17%) off on average for molecules in water, and order 49 of 53 clearly different pairs rightly, but its differences are about as far off as the measured ones are large. Against films' etch rates it's 27 kJ/mol (30%) off for Si, Ge and their compounds, and 44 (54%) too low for metals' oxides. It orders only 24 of 35 clear pairs of films rightly, and wrongly makes nitride faster than silica in dilute HF, and Ge slower than Si in H₂O₂.", "Water's own path also runs in such a bath, so a barrier above water's doesn't mean that this etchant slows the step."], "members": [{"member": "Si(OH)₃–NHSiH₃", "ωB97M-V": 53.1, "PBE0-D3(BJ)": 51.7, "r²SCAN-D4": 45.0, "LC-ωPBE-D3(BJ)": 56.0, "ωB97M-V in C-PCM": 53.8}, {"member": "Si(NHSiH₃)₂(OH)–NHSiH₃", "ωB97M-V": 66.3, "PBE0-D3(BJ)": 67.2, "r²SCAN-D4": 60.6, "LC-ωPBE-D3(BJ)": 68.0, "ωB97M-V in C-PCM": 72.2}], "agreement": {"margin": 4.0, "all methods": {"on_each_member's_sign": {"agree": 2, "disagree": 0}, "on_each_pair's_order": {"agree": 1, "disagree": 0}}, "PBE0-D3(BJ) against ωB97M-V": {"on_each_member's_sign": {"agree": 2, "disagree": 0}, "on_each_pair's_order": {"agree": 1, "disagree": 0}, "mean_difference": -0.25, "mean_absolute_difference_as_percent_of_the_mean_size": 1.9, "mean_absolute_difference_in_changes_between_members_as_percent_of_their_mean_size": 17.4}, "r²SCAN-D4 against ωB97M-V": {"on_each_member's_sign": {"agree": 2, "disagree": 0}, "on_each_pair's_order": {"agree": 1, "disagree": 0}, "mean_difference": -6.9, "mean_absolute_difference_as_percent_of_the_mean_size": 11.6, "mean_absolute_difference_in_changes_between_members_as_percent_of_their_mean_size": 18.2}, "LC-ωPBE-D3(BJ) against ωB97M-V": {"on_each_member's_sign": {"agree": 2, "disagree": 0}, "on_each_pair's_order": {"agree": 1, "disagree": 0}, "mean_difference": 2.3, "mean_absolute_difference_as_percent_of_the_mean_size": 3.9, "mean_absolute_difference_in_changes_between_members_as_percent_of_their_mean_size": 9.1}, "ωB97M-V in C-PCM against ωB97M-V": {"on_each_member's_sign": {"agree": 2, "disagree": 0}, "on_each_pair's_order": {"agree": 1, "disagree": 0}, "mean_difference": 3.3, "mean_absolute_difference_as_percent_of_the_mean_size": 5.5, "mean_absolute_difference_in_changes_between_members_as_percent_of_their_mean_size": 39.4}}}]}